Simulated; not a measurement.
{"material": "R-3c LaCuO₃(01-12) on P4mm BaTiO₃(110)", "family": "metals on semiconductors and insulators", "design": {"substrate": "BaTiO3", "film": "LaCuO3", "fit": 1}, "method": "One abrupt interface between two stoichiometric slabs in vacuum, at 0 K, with the film strained to the substrate. Indices are on the axes of each space group's standard setting. Each crystal was relaxed beforehand in r²SCAN+rVV10 in VASP. The learned potential PET-MAD ranked its faces and endings, and with D3 chose the arrangement, and but for magnetic metals and some other magnets set the film's thinning and inner displacements and each slab's far face, which DFT holds as they are. r²SCAN+rVV10 in our DFT code (PAW, 480 eV, dipole correction) relaxed up to 6 Å on each side of the interface, and the same atoms of each slab alone, for up to three pairs of endings. The values are those of the pair with the highest work of separation less the cost of its two cuts, which is the potential's less what the bare slabs gain in DFT. Band edges are those of the unstrained bulk crystals in HSE06, plus any spin–orbit shift from r²SCAN in VASP, lined up by the atoms' potentials in each slab's middle, and followed to the interface along any field there.", "check_against_measurements": {"summary": "The barriers were compared with published measurements on 249 pairs, whatever face was measured and with a pair's two barriers related by its measured gap, and were 0.45 eV off for electrons and 0.53 for holes (root mean square), with the largest misses on wide gaps. Their differences between two substrates under one metal beat predicting none, though for electrons only narrowly without the gaps of over 5 eV, but those between two metals on one substrate didn't: they were 0.44 eV off against 0.38, though 70% of those measured at 0.2 eV or more had the right sign. The works were compared with those of 62 pairs, mostly from liquid drops on ceramics or glass and then raised by 28% (the median by which the solid metals' calculated surface energies exceed their liquids' measured surface tensions), and were 0.76 J/m² too high on average, most of all on nitrides, SiC and diamond, and their differences were worse than predicting none (1.04 against 0.54 J/m²). The dipole is unchecked. Where two metals' barriers were calculated to differ by 0.65 eV or more, the measured difference was typically a third of that, so a ranking of metals is the calculation's, and may not hold in real contacts. The 25 electron barriers that were calculated at 0.6 eV or less, with 1.5 eV or more for holes, were 0.5 eV too low on average. About a fifth of the library was added after this comparison: most of its magnets, ordered alloys and semimetals, every crystal of over 24 atoms, and those with Pr, Nd or a noble gas. Eleven electron barriers with those metals, seven of them Cr's, were then 0.77 eV off, or 0.43 without Cr on BN, which was 2.2 eV too low. Three more were stopped unfinished.", "properties": {"electron barrier": {"bar": "missed, with an error in a change of substrate of 0.63 eV, against a bar of 0.40 and 1.31 for predicting no change", "least_change_taken_as_resolved": "0.65 eV"}, "hole barrier": {"bar": "missed, with an error in a change of substrate of 0.80 eV, against a bar of 0.40 and 1.71 for predicting no change", "least_change_taken_as_resolved": "0.8 eV"}}, "failed": {"a barrier's change between two metals on one substrate": "an error of 0.44 eV, against a bar of 0.40 and 0.38 for predicting no change", "work of separation": "an error in a change of 1.04 J/m², against a bar of 0.45 and 0.54 for predicting no change"}}, "known_limit": "Against measurements of liquid metals on crystals with a gap, this method's works of separation did worse than predicting no change. They are those of ideal, clean faces, and can be many times the measured ones, above all on diamond, SiC and nitrides.", "warnings": ["Nothing tests how far the two crystals would react in time, or whether this interface could be grown. Other faces, endings or oxygen contents can give very different values."], "caution": "Some of these results are doubtful; see the notes after them.", "substrate": {"formula": "BaTiO3", "space_group": "P4mm", "lattice_lengths_A": [3.976, 3.976, 4.038], "face": "(110)", "cells_in_the_ending": 1, "outer_planes_before_relaxing": "O, BaTiO at 1.4 Å, O₂ at 2.8 Å (the cut goes through a plane of O₂, and leaves it partly filled, with O)", "on_the_relaxed_bare_face": "each element's outermost atom lies at a depth of 0.0 Å for O, 1.0 Å for Ba and 1.2 Å for Ti", "hse06_gap_eV": 3.28, "r2scan_rvv10_gap_without_spin_orbit_coupling_eV": 2.21, "spin_orbit_coupling_included": true, "bare_ionisation_energy_eV": 6.91, "bare_electron_affinity_eV": 3.62}, "film": {"formula": "LaCuO3", "space_group": "R-3c", "lattice_lengths_A": [5.47, 5.47, 13.144], "face": "(01-12)", "cells_in_the_ending": 1, "outer_planes_before_relaxing": "La₂O₂, Cu₂O₂ at 1.8 Å, O₂ at 2.1 Å", "on_the_relaxed_bare_face": "each element's outermost atom lies at a depth of 0.0 Å for O, 0.4 Å for La and 2.0 Å for Cu", "note": "The lattice lengths are the unstrained crystal's, and the bare levels the strained film's.", "bare_work_function_eV": 3.19}, "fit": "3 cells of LaCuO₃(01-12) on 4 of BaTiO₃(110), with [2-1-10] along [1-10], in 90.8 Å² and 230 atoms; the film is strained by +2.8% and −0.3% in the plane and −0.9% along its normal", "values": {"electron_barrier_eV": 2.39, "hole_barrier_eV": 0.9, "work_of_separation_J_per_m2": 1.81, "shortest_distance_across_A": 1.9, "interface_dipole_eV": -2.82}, "standard_errors": {}, "definitions": {"electron_barrier_eV": "The substrate's conduction edge less the Fermi level.", "hole_barrier_eV": "The Fermi level less the substrate's valence edge.", "work_of_separation_J_per_m2": "The energy to part the interface into two relaxed slabs, with the film still strained.", "shortest_distance_across_A": "The shortest distance between an atom of the substrate and one of the film.", "interface_dipole_eV": "How far joining raises the film's levels against the substrate's, from where a common vacuum level puts them."}, "search": ["the learned potential PET-MAD, with D3's dispersion, relaxed 32 placings of 2 pairs of endings, and has a work of separation of 2.09 J/m² for this one", "BaTiO₃ ends, before relaxing and in one cell of its face, in O, BaTiO at 1.4 Å, O₂ at 2.8 Å (the cut goes through a plane of O₂, and leaves it partly filled, with O)", "LaCuO₃ ends, before relaxing and in one cell of its face, in La₂O₂, Cu₂O₂ at 1.8 Å, O₂ at 2.1 Å"], "other_endings": ["in the same DFT with LaCuO₃ ending in Cu₂O₂, O₂ at 0.4 Å, La₂O₂ at 2.1 Å, which ranks 0.89 J/m² behind: electron barrier 1.90 eV, hole barrier 1.38 eV, dipole +0.94 eV and work of separation 0.91 J/m², with a bare work function of 6.47 eV for LaCuO₃ and Cu–O nearest across (its joined cell's furthest atom, of Ba, moved 0.49 Å)"], "bonding": "shortest distance across 1.90 Å (O–Ti, the film's atom first); contacts within 1.17 times their covalent radii and 0.7 Å of both atoms' shortest: O–Ti 4.4 per nm² at 1.90–1.95 Å, La–O 8.8 per nm² at 2.26–2.53 Å, O–Ba 2.2 per nm² at 2.95–2.99 Å", "structure": {"cell_A": [[0.0, 5.623, 0.0], [-16.152, 0.0, 0.0], [0.0, 0.0, 44.8]], "symbols": "O Ba Ti O O O Ba Ti O O O Ba Ti O O O Ba Ti O O O Ba Ti O O O Ba Ti O O O Ba Ti O O O Ba Ti O O O Ba Ti O O O Ba Ti O O O Ba Ti O O O Ba Ti O O O Ba Ti O O O Ba Ti O O O Ba Ti O O O Ba Ti O O O Ba Ti O O O Ba Ti O O O Ba Ti O O O Ba Ti O O O Ba Ti O O O Ba Ti O O O Ba Ti O O O Ba Ti O O O Ba Ti O O O Ba Ti O O O Ba Ti O O O Ba Ti O O O O Cu Cu O O La La O O O O Cu Cu O O La La O O O O Cu Cu O O La La O O O O Cu Cu O O La La O O O O Cu Cu O O La La O O O O Cu Cu O O La La O O O O Cu Cu O O La La O O O O Cu Cu O O La La O O O O Cu Cu O O La La O O", "substrate_atoms": 140, "positions_from_the_learned_potential_A": [[-10.14, 1.4, 7.13], [-12.12, 5.62, 8.15], [-10.05, 2.59, 8.39], [-8.15, 2.93, 8.31], [-10.16, 4.35, 9.64], [-10.13, 1.46, 9.8], [-12.1, 2.79, 11.15], [-10.01, 5.54, 11.11], [-8.17, 5.61, 11.11], [-10.14, 1.41, 12.53], [-10.14, 4.22, 12.53], [-12.1, 0.0, 13.94], [-10.03, 2.81, 13.94], [-8.16, 2.81, 13.94], [-10.14, 4.22, 15.34], [-10.14, 1.41, 15.34], [-12.1, 2.81, 16.75], [-10.03, 0.0, 16.75], [-8.16, 0.0, 16.75], [-10.14, 1.41, 18.16], [-10.14, 4.22, 18.16], [-12.1, 0.0, 19.56], [-10.03, 2.81, 19.56], [-8.16, 2.81, 19.56], [-10.13, 4.22, 20.93], [-10.13, 1.41, 20.93], [-12.08, 2.81, 22.3], [-9.99, 5.62, 22.4], [-8.14, 5.62, 22.39], [-10.14, 1.38, 23.74], [-10.14, 4.25, 23.73], [-12.18, 5.61, 25.04], [-10.22, 2.8, 25.25], [-8.28, 2.82, 25.4], [-10.34, 1.49, 26.58], [-6.1, 1.4, 7.13], [-8.08, 5.62, 8.15], [-6.02, 2.59, 8.39], [-4.11, 2.93, 8.31], [-6.12, 4.35, 9.64], [-6.09, 1.46, 9.8], [-8.06, 2.79, 11.15], [-5.97, 5.54, 11.11], [-4.13, 5.61, 11.11], [-6.1, 1.41, 12.53], [-6.1, 4.22, 12.53], [-8.06, 0.0, 13.94], [-5.99, 2.81, 13.94], [-4.12, 2.81, 13.94], [-6.1, 4.22, 15.34], [-6.1, 1.41, 15.34], [-8.06, 2.81, 16.75], [-5.99, 0.0, 16.75], [-4.12, 0.0, 16.75], [-6.1, 1.41, 18.16], [-6.1, 4.22, 18.16], [-8.06, 0.0, 19.56], [-5.99, 2.81, 19.56], [-4.12, 2.81, 19.56], [-6.1, 4.19, 20.98], [-6.1, 1.41, 20.95], [-8.04, 2.82, 22.43], [-5.99, 0.02, 22.51], [-4.12, 5.62, 22.41], [-6.1, 1.42, 23.78], [-6.11, 4.27, 23.92], [-8.19, 5.62, 25.3], [-6.01, 2.79, 25.45], [-4.14, 2.87, 25.49], [-6.13, 1.25, 26.47], [-2.06, 1.4, 7.13], [-4.04, 5.62, 8.15], [-1.98, 2.59, 8.39], [-0.07, 2.93, 8.31], [-2.08, 4.35, 9.64], [-2.05, 1.46, 9.8], [-4.02, 2.79, 11.15], [-1.93, 5.54, 11.11], [-0.09, 5.61, 11.11], [-2.06, 1.41, 12.53], [-2.06, 4.22, 12.53], [-4.03, 0.0, 13.94], [-1.95, 2.81, 13.94], [-0.08, 2.81, 13.94], [-2.06, 4.22, 15.34], [-2.06, 1.41, 15.34], [-4.03, 2.81, 16.75], [-1.95, 0.0, 16.75], [-0.08, 0.0, 16.75], [-2.06, 1.41, 18.16], [-2.06, 4.22, 18.16], [-4.03, 0.0, 19.56], [-1.95, 2.81, 19.56], [-0.08, 2.81, 19.56], [-2.08, 4.21, 20.94], [-2.08, 1.42, 20.94], [-4.05, 2.82, 22.43], [-1.98, 0.0, 22.41], [-0.12, 0.01, 22.34], [-2.08, 1.39, 23.78], [-2.06, 4.23, 23.77], [-3.91, 0.03, 25.32], [-1.75, 2.82, 25.23], [-16.12, 2.79, 24.99], [-1.91, 1.53, 26.6], [-14.18, 1.4, 7.13], [-0.0, 5.62, 8.15], [-14.09, 2.59, 8.39], [-12.19, 2.93, 8.31], [-14.2, 4.35, 9.64], [-14.17, 1.46, 9.8], [-16.14, 2.79, 11.15], [-14.05, 5.54, 11.11], [-12.2, 5.61, 11.11], [-14.18, 1.41, 12.53], [-14.18, 4.22, 12.53], [-16.14, 0.0, 13.94], [-14.06, 2.81, 13.94], [-12.2, 2.81, 13.94], [-14.18, 4.22, 15.34], [-14.18, 1.41, 15.34], [-16.14, 2.81, 16.75], [-14.06, 0.0, 16.75], [-12.2, 0.0, 16.75], [-14.18, 1.41, 18.16], [-14.18, 4.22, 18.16], [-16.14, 0.0, 19.56], [-14.06, 2.81, 19.56], [-12.2, 2.81, 19.56], [-14.19, 4.22, 20.89], [-14.19, 1.41, 20.89], [-16.15, 2.81, 22.3], [-14.05, 5.62, 22.32], [-12.19, 0.0, 22.3], [-14.18, 1.38, 23.63], [-14.18, 4.25, 23.62], [-16.01, 5.62, 25.05], [-14.04, 2.8, 25.13], [-12.19, 2.8, 24.94], [-14.14, 1.49, 26.43], [-4.67, 4.25, 37.54], [-1.98, 4.3, 37.54], [-3.35, 0.06, 37.67], [-6.04, 2.87, 37.67], [-2.01, 1.47, 37.39], [-4.7, 1.46, 37.4], [-6.04, 0.04, 35.89], [-3.35, 2.89, 35.89], [-6.06, 3.09, 35.64], [-3.37, 5.46, 35.64], [-1.88, 1.31, 33.95], [-4.58, 1.62, 33.95], [-6.07, 2.87, 33.82], [-3.38, 0.06, 33.82], [-4.83, 4.39, 33.56], [-2.14, 4.17, 33.57], [-3.44, 2.87, 31.96], [-6.12, 0.1, 32.09], [-3.32, 0.41, 31.84], [-6.06, 2.53, 32.0], [-4.79, 4.31, 30.28], [-2.01, 4.27, 30.02], [-3.47, 0.12, 30.0], [-6.09, 2.98, 30.1], [-2.12, 1.62, 29.68], [-4.78, 1.72, 29.72], [-6.1, 0.06, 28.46], [-3.48, 2.95, 28.05], [-6.27, 3.85, 26.97], [-3.62, 5.42, 28.13], [-10.06, 4.25, 37.54], [-7.37, 4.3, 37.54], [-8.73, 0.06, 37.67], [-11.43, 2.87, 37.67], [-7.4, 1.47, 37.39], [-10.09, 1.46, 37.4], [-11.43, 0.04, 35.89], [-8.73, 2.89, 35.89], [-11.44, 3.09, 35.64], [-8.76, 5.46, 35.64], [-7.27, 1.31, 33.95], [-9.96, 1.62, 33.95], [-11.45, 2.87, 33.82], [-8.76, 0.06, 33.82], [-10.21, 4.39, 33.56], [-7.52, 4.17, 33.57], [-8.82, 2.88, 31.95], [-11.51, 0.1, 32.02], [-8.82, 0.42, 31.85], [-11.51, 2.56, 31.95], [-10.16, 4.25, 30.05], [-7.38, 4.34, 30.28], [-8.71, 0.13, 30.01], [-11.46, 2.88, 29.96], [-7.41, 1.72, 29.72], [-10.06, 1.61, 29.69], [-11.13, 0.04, 28.28], [-8.64, 2.96, 28.01], [-10.42, 4.12, 26.59], [-8.59, 5.44, 28.15], [-15.44, 4.25, 37.54], [-12.75, 4.3, 37.54], [-14.12, 0.06, 37.67], [-0.66, 2.87, 37.67], [-12.78, 1.47, 37.39], [-15.47, 1.46, 37.4], [-0.66, 0.04, 35.89], [-14.12, 2.89, 35.89], [-0.67, 3.09, 35.64], [-14.14, 5.46, 35.64], [-12.65, 1.31, 33.95], [-15.35, 1.62, 33.95], [-0.68, 2.87, 33.82], [-14.14, 0.06, 33.82], [-15.59, 4.39, 33.56], [-12.9, 4.17, 33.57], [-14.19, 2.82, 32.07], [-0.73, 0.1, 32.03], [-14.14, 0.36, 31.92], [-0.62, 2.56, 31.94], [-15.53, 4.29, 29.84], [-12.78, 4.3, 29.84], [-14.17, 0.08, 29.92], [-0.71, 2.89, 29.96], [-12.74, 1.44, 29.6], [-15.6, 1.43, 29.59], [-1.06, 0.06, 28.27], [-14.16, 2.89, 28.32], [-1.77, 4.15, 26.58], [-14.13, 4.18, 26.39]], "relaxed_positions_A": [[-10.14, 1.4, 7.13], [-12.12, 5.62, 8.15], [-10.05, 2.59, 8.39], [-8.15, 2.93, 8.31], [-10.16, 4.35, 9.64], [-10.13, 1.46, 9.8], [-12.1, 2.79, 11.15], [-10.01, 5.54, 11.11], [-8.17, 5.61, 11.11], [-10.14, 1.41, 12.53], [-10.14, 4.22, 12.53], [-12.1, 0.0, 13.94], [-10.03, 2.81, 13.94], [-8.16, 2.81, 13.94], [-10.14, 4.22, 15.34], [-10.14, 1.41, 15.34], [-12.1, 2.81, 16.75], [-10.03, 0.0, 16.75], [-8.16, 0.0, 16.75], [-10.14, 1.41, 18.16], [-10.14, 4.22, 18.16], [-12.1, 0.0, 19.56], [-10.03, 2.81, 19.56], [-8.16, 2.81, 19.56], [-10.12, 4.22, 20.96], [-10.12, 1.41, 20.97], [-12.1, 2.81, 22.3], [-10.0, 5.62, 22.37], [-8.15, 5.61, 22.41], [-10.14, 1.38, 23.78], [-10.15, 4.24, 23.77], [-12.2, 5.62, 25.04], [-10.23, 2.81, 25.18], [-8.26, 2.83, 25.39], [-10.3, 1.51, 26.61], [-6.1, 1.4, 7.13], [-8.08, 5.62, 8.15], [-6.02, 2.59, 8.39], [-4.11, 2.93, 8.31], [-6.12, 4.35, 9.64], [-6.09, 1.46, 9.8], [-8.06, 2.79, 11.15], [-5.97, 5.54, 11.11], [-4.13, 5.61, 11.11], [-6.1, 1.41, 12.53], [-6.1, 4.22, 12.53], [-8.06, 0.0, 13.94], [-5.99, 2.81, 13.94], [-4.12, 2.81, 13.94], [-6.1, 4.22, 15.34], [-6.1, 1.41, 15.34], [-8.06, 2.81, 16.75], [-5.99, 0.0, 16.75], [-4.12, 0.0, 16.75], [-6.1, 1.41, 18.16], [-6.1, 4.22, 18.16], [-8.06, 0.0, 19.56], [-5.99, 2.81, 19.56], [-4.12, 2.81, 19.56], [-6.1, 4.17, 21.01], [-6.09, 1.37, 21.0], [-8.04, 2.82, 22.44], [-5.99, 0.05, 22.45], [-4.13, 5.61, 22.44], [-6.1, 1.39, 23.81], [-6.11, 4.21, 23.98], [-8.18, 5.63, 25.25], [-6.03, 2.82, 25.39], [-4.14, 2.85, 25.49], [-6.18, 1.3, 26.55], [-2.06, 1.4, 7.13], [-4.04, 5.62, 8.15], [-1.98, 2.59, 8.39], [-0.07, 2.93, 8.31], [-2.08, 4.35, 9.64], [-2.05, 1.46, 9.8], [-4.02, 2.79, 11.15], [-1.93, 5.54, 11.11], [-0.09, 5.61, 11.11], [-2.06, 1.41, 12.53], [-2.06, 4.22, 12.53], [-4.03, 0.0, 13.94], [-1.95, 2.81, 13.94], [-0.08, 2.81, 13.94], [-2.06, 4.22, 15.34], [-2.06, 1.41, 15.34], [-4.03, 2.81, 16.75], [-1.95, 0.0, 16.75], [-0.08, 0.0, 16.75], [-2.06, 1.41, 18.16], [-2.06, 4.22, 18.16], [-4.03, 0.0, 19.56], [-1.95, 2.81, 19.56], [-0.08, 2.81, 19.56], [-2.08, 4.22, 20.98], [-2.09, 1.41, 20.98], [-4.05, 2.83, 22.44], [-1.97, 0.0, 22.38], [-0.12, 0.01, 22.36], [-2.08, 1.4, 23.81], [-2.07, 4.23, 23.81], [-3.95, 0.03, 25.27], [-1.77, 2.82, 25.18], [-16.13, 2.8, 25.01], [-1.93, 1.54, 26.63], [-14.18, 1.4, 7.13], [-0.0, 5.62, 8.15], [-14.09, 2.59, 8.39], [-12.19, 2.93, 8.31], [-14.2, 4.35, 9.64], [-14.17, 1.46, 9.8], [-16.14, 2.79, 11.15], [-14.05, 5.54, 11.11], [-12.2, 5.61, 11.11], [-14.18, 1.41, 12.53], [-14.18, 4.22, 12.53], [-16.14, 0.0, 13.94], [-14.06, 2.81, 13.94], [-12.2, 2.81, 13.94], [-14.18, 4.22, 15.34], [-14.18, 1.41, 15.34], [-16.14, 2.81, 16.75], [-14.06, 0.0, 16.75], [-12.2, 0.0, 16.75], [-14.18, 1.41, 18.16], [-14.18, 4.22, 18.16], [-16.14, 0.0, 19.56], [-14.06, 2.81, 19.56], [-12.2, 2.81, 19.56], [-14.19, 4.22, 20.92], [-14.19, 1.41, 20.92], [-16.14, 2.81, 22.31], [-14.05, 5.62, 22.32], [-12.18, 0.0, 22.33], [-14.17, 1.38, 23.67], [-14.18, 4.25, 23.66], [-16.02, 5.62, 25.05], [-14.06, 2.8, 25.13], [-12.19, 2.8, 24.98], [-14.15, 1.49, 26.47], [-4.66, 4.24, 37.55], [-1.97, 4.29, 37.55], [-3.34, 0.05, 37.68], [-6.03, 2.86, 37.68], [-2.0, 1.46, 37.4], [-4.69, 1.44, 37.41], [-6.03, 0.03, 35.9], [-3.34, 2.88, 35.9], [-6.05, 3.08, 35.65], [-3.36, 5.44, 35.65], [-1.87, 1.3, 33.96], [-4.57, 1.61, 33.96], [-6.06, 2.86, 33.83], [-3.36, 0.05, 33.83], [-4.81, 4.38, 33.57], [-2.12, 4.15, 33.58], [-3.41, 2.87, 31.91], [-6.1, 0.1, 32.08], [-3.32, 0.4, 31.86], [-6.06, 2.56, 32.02], [-4.78, 4.32, 30.29], [-1.99, 4.26, 30.06], [-3.47, 0.12, 30.02], [-6.09, 2.99, 30.09], [-2.14, 1.62, 29.71], [-4.79, 1.71, 29.78], [-6.11, 0.07, 28.44], [-3.52, 2.9, 27.93], [-6.24, 3.87, 26.98], [-3.61, 5.47, 28.19], [-10.05, 4.24, 37.55], [-7.36, 4.29, 37.55], [-8.72, 0.05, 37.68], [-11.41, 2.86, 37.68], [-7.39, 1.46, 37.4], [-10.07, 1.44, 37.41], [-11.41, 0.03, 35.9], [-8.72, 2.88, 35.9], [-11.43, 3.08, 35.65], [-8.74, 5.44, 35.65], [-7.26, 1.3, 33.96], [-9.95, 1.61, 33.96], [-11.44, 2.86, 33.83], [-8.75, 0.05, 33.83], [-10.2, 4.38, 33.57], [-7.51, 4.15, 33.58], [-8.82, 2.88, 31.9], [-11.51, 0.08, 31.98], [-8.82, 0.41, 31.87], [-11.51, 2.57, 31.97], [-10.18, 4.23, 30.08], [-7.37, 4.36, 30.32], [-8.71, 0.11, 30.04], [-11.46, 2.86, 29.96], [-7.42, 1.74, 29.78], [-10.06, 1.58, 29.74], [-11.09, 0.03, 28.23], [-8.6, 2.89, 27.87], [-10.37, 4.11, 26.62], [-8.6, 5.47, 28.21], [-15.43, 4.24, 37.55], [-12.74, 4.29, 37.55], [-14.11, 0.05, 37.68], [-0.65, 2.86, 37.68], [-12.77, 1.46, 37.4], [-15.46, 1.44, 37.41], [-0.65, 0.03, 35.9], [-14.11, 2.88, 35.9], [-0.66, 3.08, 35.65], [-14.13, 5.44, 35.65], [-12.64, 1.3, 33.96], [-15.34, 1.61, 33.96], [-0.67, 2.86, 33.83], [-14.13, 0.05, 33.83], [-15.58, 4.38, 33.57], [-12.89, 4.15, 33.58], [-14.19, 2.82, 32.04], [-0.71, 0.08, 31.99], [-14.14, 0.33, 31.94], [-0.63, 2.57, 31.97], [-15.52, 4.26, 29.89], [-12.79, 4.28, 29.88], [-14.16, 0.05, 29.91], [-0.72, 2.87, 29.95], [-12.74, 1.42, 29.64], [-15.61, 1.41, 29.64], [-1.09, 0.05, 28.23], [-14.16, 2.86, 28.3], [-1.83, 4.14, 26.61], [-14.14, 4.17, 26.45]], "largest_force_eV_per_A": 0.017}, "notes_on_the_results": {"warnings": ["BaTiO₃'s bare levels, and so the dipole, are those of its partly filled plane, and may be far from a real surface's. So may the line-up, where the crystals hardly bond.", "The joined cell has rearranged, moving an atom of O in LaCuO₃ by 2.1 Å, and another search could end elsewhere.", "The crystals have begun to react or mix, and the values include that. These atoms have lost at least half of their shortest bonds to their own crystal, and are bonded to the other: 4 O of LaCuO₃ (from Cu to Ti)."]}, "run_times": ["structure search with the learned potential PET-MAD and D3 (230 atoms): 985 s on 16 vCPUs (AMD EPYC).", "r²SCAN+rVV10 potentials and edges of a bulk crystal in our DFT code (5 atoms): 7 s on 16 vCPUs (Intel Xeon).", "HSE06 band edges of a bulk crystal in our DFT code (5 atoms): 14 s on 16 vCPUs (Intel Xeon).", "r²SCAN+rVV10 relaxation of a slab in our DFT code, 5 runs (90 to 230 atoms): 84 to 2,027 s each on 16 vCPUs (AMD EPYC).", "r²SCAN+rVV10 single point of a slab in our DFT code, 2 runs (230 atoms): 342 to 369 s each on 60 vCPUs (Intel Xeon).", "r²SCAN+rVV10 single point of a slab in our DFT code, 3 runs (90 to 140 atoms): 83 to 148 s each on 16 vCPUs (AMD EPYC)."]}